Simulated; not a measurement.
{"material": "Pnma YF₃(010) on Fm-3m Mg₂Ge(110)", "family": "junctions of semiconductors and insulators", "design": {"substrate": "Mg2Ge", "film": "YF3", "fit": 1}, "method": "One abrupt interface between two stoichiometric slabs in vacuum, at 0 K, with the film strained to the substrate. Indices are on the axes of each space group's standard setting. Each crystal was relaxed beforehand in r²SCAN+rVV10 in VASP. The learned potential PET-MAD ranked its faces and endings, and with D3 chose the arrangement, and but for magnetic metals and some other magnets set the film's thinning and inner displacements and each slab's far face, which DFT holds as they are. r²SCAN+rVV10 in our DFT code (PAW, 480 eV, dipole correction) relaxed up to 6 Å on each side of the interface, and the same atoms of each slab alone, for up to three pairs of endings. The values are those of the pair with the highest work of separation less the cost of its two cuts, which is the potential's less what the bare slabs gain in DFT. Band edges are those of the unstrained bulk crystals in HSE06, plus any spin–orbit shift from r²SCAN in VASP, lined up by the atoms' potentials in each slab's middle, and followed to the interface along any field there.", "check_against_measurements": {"summary": "The valence offsets were compared with published measurements on 103 pairs, whatever face was measured, and the conduction offsets on 40, many of them derived from measured gaps. They were 0.91 and 0.93 eV off (root mean square). Half of the valence offsets were within 0.38 eV, but 19 missed by over 1 eV, and the worst by 3.9 eV. Sorted afterwards, those with a face that is said to be made neutral by a partly filled plane, or with a warning of a field, did no better than predicting no change, and those with a gap of over 6 eV were about 1.2 eV off. The work and the dipole are unchecked. About a fifth of the library was added after this comparison: most of its magnets, ordered alloys and semimetals, every crystal of over 24 atoms, and those with Pr, Nd or a noble gas.", "properties": {"valence offset": {"bar": "missed, with a mean error in a change of 0.92 eV, against a bar of 0.35 and 1.76 for predicting no change", "least_change_taken_as_resolved": "0.95 eV"}, "conduction offset": {"bar": "missed, with a mean error in a change of 0.70 eV, against a bar of 0.35 and 1.42 for predicting no change", "least_change_taken_as_resolved": "0.95 eV"}}}, "known_limit": "Our DFT code often warns that a k-mesh, which is shifted off Γ, lacks the crystal's symmetry. For 107 bulk crystals with that warning, the HSE06 gaps were within 0.1 eV of VASP's. Its effect on the slabs is untested.", "warnings": ["Nothing tests how far the two crystals would react in time, or whether this interface could be grown. Other faces, endings or oxygen contents can give very different values."], "substrate": {"formula": "Mg2Ge", "space_group": "Fm-3m", "lattice_lengths_A": [6.343, 6.343, 6.343], "face": "(110)", "cells_in_the_ending": 1, "outer_planes_before_relaxing": "Mg₂Ge, Mg₂Ge at 2.2 Å", "on_the_relaxed_bare_face": "each element's outermost atom lies at a depth of 0.0 Å for Ge and 0.1 Å for Mg", "hse06_gap_eV": 0.42, "r2scan_rvv10_gap_without_spin_orbit_coupling_eV": 0.39, "spin_orbit_coupling_included": true, "bare_ionisation_energy_eV": 4.12, "bare_electron_affinity_eV": 3.7}, "film": {"formula": "YF3", "space_group": "Pnma", "lattice_lengths_A": [6.37, 6.835, 4.34], "face": "(010)", "cells_in_the_ending": 1, "outer_planes_before_relaxing": "F₂, Y₂F₂ at 1.3 Å, F₂ at 2.6 Å", "on_the_relaxed_bare_face": "each element's outermost atom lies at a depth of 0.0 Å for F and 1.2 Å for Y", "note": "The lattice lengths are the unstrained crystal's, and the bare levels the strained film's.", "hse06_gap_eV": 10.31, "r2scan_rvv10_gap_without_spin_orbit_coupling_eV": 8.72, "spin_orbit_coupling_included": true, "bare_ionisation_energy_eV": 10.79, "bare_electron_affinity_eV": 0.48}, "fit": "1 cell of YF₃(010) on 1 of Mg₂Ge(110), with [001] along [1-10], in 28.4 Å² and 78 atoms; the film is strained by +3.4% and −0.4% in the plane and −0.5% along its normal", "values": {"valence_offset_eV": -7.4, "conduction_offset_eV": 2.49, "work_of_separation_J_per_m2": 0.88, "shortest_distance_across_A": 1.99, "interface_dipole_eV": -0.74, "alignment": "straddling (type I), with the lower conduction edge in Mg₂Ge and the higher valence edge in Mg₂Ge"}, "standard_errors": {}, "definitions": {"valence_offset_eV": "The film's valence edge less the substrate's.", "conduction_offset_eV": "The film's conduction edge less the substrate's.", "work_of_separation_J_per_m2": "The energy to part the interface into two relaxed slabs, with the film still strained.", "shortest_distance_across_A": "The shortest distance between an atom of the substrate and one of the film.", "interface_dipole_eV": "How far joining raises the film's levels against the substrate's, from where a common vacuum level puts them."}, "search": ["the learned potential PET-MAD, with D3's dispersion, relaxed 32 placings, and has a work of separation of 1.13 J/m² for this one", "Mg₂Ge ends, before relaxing and in one cell of its face, in Mg₂Ge, Mg₂Ge at 2.2 Å", "YF₃ ends, before relaxing and in one cell of its face, in F₂, Y₂F₂ at 1.3 Å, F₂ at 2.6 Å"], "other_endings": [], "bonding": "shortest distance across 1.99 Å (F–Mg, the film's atom first); contacts within 1.17 times their covalent radii and 0.7 Å of both atoms' shortest: F–Mg 7.0 per nm² at 1.99–2.01 Å, Y–Ge 3.5 per nm² at 3.18 Å", "structure": {"cell_A": [[4.485, 0.0, 0.0], [0.0, 6.342, 0.0], [0.0, 0.0, 56.0]], "symbols": "Mg Mg Ge Mg Mg Ge Mg Mg Ge Mg Mg Ge Mg Mg Ge Mg Mg Ge Mg Mg Ge Mg Mg Ge Mg Mg Ge Mg Mg Ge F F Y Y F F F F F F Y Y F F F F F F Y Y F F F F F F Y Y F F F F F F Y Y F F F F F F Y Y F F F F", "substrate_atoms": 30, "positions_from_the_learned_potential_A": [[0.0, 4.63, 7.26], [0.0, 1.71, 7.25], [2.24, 3.17, 7.16], [2.24, 1.61, 9.41], [2.24, 4.73, 9.41], [0.0, 0.0, 9.38], [0.0, 4.76, 11.67], [0.0, 1.59, 11.67], [2.24, 3.17, 11.67], [2.24, 1.59, 13.92], [2.24, 4.76, 13.92], [0.0, 0.0, 13.92], [0.0, 4.76, 16.16], [0.0, 1.59, 16.16], [2.24, 3.17, 16.16], [2.24, 1.59, 18.4], [2.24, 4.76, 18.4], [0.0, 0.0, 18.4], [0.0, 4.76, 20.64], [0.0, 1.59, 20.64], [2.24, 3.17, 20.64], [2.24, 1.58, 22.9], [2.24, 4.76, 22.9], [4.48, 6.34, 22.84], [4.48, 4.77, 25.14], [4.47, 1.57, 25.14], [2.24, 3.17, 25.13], [2.28, 1.49, 27.26], [2.22, 4.89, 27.26], [4.48, 6.34, 27.3], [4.36, 6.13, 48.84], [0.75, 2.96, 48.84], [1.11, 4.76, 47.58], [4.0, 1.59, 47.58], [1.96, 0.6, 47.65], [3.15, 3.78, 47.65], [0.82, 2.9, 46.27], [4.29, 6.07, 46.27], [2.02, 4.98, 45.45], [3.09, 1.81, 45.45], [1.69, 3.11, 44.16], [3.42, 6.28, 44.16], [1.01, 0.93, 44.15], [4.11, 4.11, 44.15], [3.11, 1.82, 42.88], [2.0, 5.0, 42.88], [4.24, 6.07, 42.03], [0.87, 2.9, 42.03], [1.18, 4.8, 40.75], [3.93, 1.62, 40.75], [1.86, 0.62, 40.76], [3.25, 3.8, 40.75], [0.87, 2.9, 39.48], [4.24, 6.07, 39.48], [2.0, 5.0, 38.63], [3.11, 1.82, 38.63], [1.69, 3.1, 37.36], [3.42, 6.27, 37.36], [1.01, 0.93, 37.35], [4.1, 4.1, 37.36], [3.11, 1.82, 36.08], [2.0, 5.0, 36.08], [4.24, 6.07, 35.23], [0.87, 2.9, 35.23], [1.21, 4.82, 33.99], [3.93, 1.61, 33.98], [1.87, 0.64, 33.92], [3.25, 3.79, 33.91], [0.89, 2.91, 32.72], [4.28, 6.08, 32.63], [2.06, 5.04, 31.78], [3.18, 1.79, 31.73], [1.7, 3.11, 30.69], [3.49, 6.27, 30.43], [1.01, 0.93, 30.5], [4.2, 4.11, 30.5], [2.79, 2.03, 29.11], [2.11, 4.73, 29.23]], "relaxed_positions_A": [[0.0, 4.63, 7.26], [0.0, 1.71, 7.25], [2.24, 3.17, 7.16], [2.24, 1.61, 9.41], [2.24, 4.73, 9.41], [0.0, 0.0, 9.38], [0.0, 4.76, 11.67], [0.0, 1.59, 11.67], [2.24, 3.17, 11.67], [2.24, 1.59, 13.92], [2.24, 4.76, 13.92], [0.0, 0.0, 13.92], [0.0, 4.76, 16.16], [0.0, 1.59, 16.16], [2.24, 3.17, 16.16], [2.24, 1.59, 18.4], [2.24, 4.76, 18.4], [0.0, 0.0, 18.4], [0.0, 4.76, 20.64], [0.0, 1.59, 20.64], [2.24, 3.17, 20.64], [2.24, 1.58, 22.89], [2.24, 4.77, 22.89], [4.49, 6.34, 22.87], [4.48, 4.77, 25.14], [4.49, 1.58, 25.14], [2.24, 3.18, 25.16], [2.29, 1.5, 27.27], [2.24, 4.89, 27.26], [4.5, 6.35, 27.36], [4.35, 6.13, 48.83], [0.75, 2.96, 48.83], [1.11, 4.76, 47.58], [3.99, 1.59, 47.58], [1.96, 0.6, 47.65], [3.14, 3.77, 47.64], [0.81, 2.9, 46.26], [4.29, 6.07, 46.26], [2.02, 4.97, 45.45], [3.09, 1.81, 45.45], [1.68, 3.1, 44.16], [3.42, 6.28, 44.16], [1.0, 0.93, 44.14], [4.1, 4.1, 44.14], [3.11, 1.82, 42.87], [2.0, 4.99, 42.87], [4.24, 6.07, 42.02], [0.87, 2.9, 42.02], [1.17, 4.79, 40.75], [3.93, 1.62, 40.75], [1.85, 0.62, 40.75], [3.25, 3.79, 40.75], [0.86, 2.9, 39.47], [4.24, 6.07, 39.47], [2.0, 4.99, 38.62], [3.11, 1.82, 38.62], [1.69, 3.1, 37.35], [3.42, 6.27, 37.35], [1.01, 0.93, 37.35], [4.1, 4.1, 37.35], [3.11, 1.82, 36.08], [2.0, 4.99, 36.08], [4.24, 6.07, 35.22], [0.87, 2.9, 35.22], [1.19, 4.81, 33.95], [3.93, 1.59, 33.95], [1.87, 0.63, 33.96], [3.24, 3.77, 33.93], [0.88, 2.9, 32.73], [4.27, 6.06, 32.66], [2.06, 5.02, 31.8], [3.16, 1.79, 31.77], [1.7, 3.11, 30.69], [3.48, 6.27, 30.37], [0.97, 0.94, 30.57], [4.2, 4.1, 30.55], [2.78, 1.97, 29.16], [2.13, 4.71, 29.24]], "largest_force_eV_per_A": 0.01}, "run_times": ["structure search with the learned potential PET-MAD and D3 (78 atoms): 131 s on 16 vCPUs (Intel Xeon).", "r²SCAN+rVV10 potentials and edges of a bulk crystal in our DFT code, 2 runs (3 to 16 atoms): 4 to 5 s each on 16 vCPUs (AMD EPYC).", "HSE06 band edges of a bulk crystal in our DFT code, 2 runs (3 to 16 atoms): 9 s each on 16 vCPUs (AMD EPYC, Intel Xeon).", "r²SCAN+rVV10 relaxation of a slab in our DFT code, 3 runs (30 to 78 atoms): 59 to 235 s each on 16 vCPUs (AMD EPYC, Intel Xeon).", "r²SCAN+rVV10 single point of a slab in our DFT code, 3 runs (30 to 78 atoms): 18 to 92 s each on 16 vCPUs (AMD EPYC)."]}